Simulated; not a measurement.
{"formula": "Ta8N", "space_group": "P4_2/mnm", "property": "Bader charges", "method": {"name": "r²SCAN, with Bader's analysis of the density", "program": "our DFT code", "known_error": "In our tests on over 100 crystals, our DFT code's and VASP's mean charges of an element differed by 0.01 e in the median, and by about 0.3 e at most, in perchlorates, where our DFT code's match a calculation with all the electrons."}, "notes": ["Sites are numbered by element in the order of the structure's list, and are given only where an element's atoms differ by 0.05 e or more.", "A Bader charge is not an oxidation state: in a salt it's usually smaller, and in an alloy it also counts how the atoms share the space.", "Our own script averages the atoms' charges, and gives any maximum of the density on a bond between two like atoms of a non-metal or metalloid to those atoms.", "Electrons between the atoms, as in an electride, count as an atom's unless the density has a maximum there.", "The values leave out spin–orbit coupling."], "structure": {"cell": {"a": 9.615, "c": 3.237}, "sites": [["Ta", "4f", 0.1517, 0.1517, 0], ["Ta", "4f", 0.3857, 0.3857, 0], ["Ta", "8i", 0.1136, 0.6301, 0], ["N", "2a", 0, 0, 0]], "relaxed_in": "r²SCAN", "starting_structure": "a guess, made by putting other elements into another crystal's structure, and relaxing or resizing it with learned potentials"}, "values": {"mean_charges_e": {"Ta": 0.23, "N": -1.86}, "charges_of_unlike_sites_e": {"Ta1": 0.28, "Ta2": 0.62, "Ta3": 0.02}, "mean_basin_volumes_Å3": {"Ta": 17.4, "N": 10.1}}, "ground_state": {"method": "r²SCAN", "program": "our DFT code", "energy_above_hull_meV_per_atom": 7, "magnetic_order": "none"}, "run_times": {"this_property": ["Our DFT code, r²SCAN single point with Bader charges (18 atoms, 288 k-points): 2.6 min on 4 vCPUs (AMD EPYC)."]}}